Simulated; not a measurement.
{"series": "Core-level shifts of Be in β-Ga₂O₃", "what_changes": "its site, its partner and the charge", "about": "These values are gathered from the members' own records, and the series may have further members that aren't given here. A pair of members is compared in the methods that have both. The methods disagree on it if two put it in opposite orders, each by more than any stated margin, and it's otherwise too close to tell if one is within that margin. Signs are counted likewise. A percentage is null where the mean size is within the margin. Agreement between methods doesn't show that they're right.", "quantities": [{"quantity": "its Be 1s shift, against the line of Be_Ga(-1) in the same crystal, in eV", "methods_and_checks": ["Each is a ΔSCF shift in VASP, with a whole core hole, on r²SCAN's structure in a cell of 170 sites, and is positive for a higher binding energy. A small v is a vacancy. This method missed its lab check: r²SCAN's shifts of hosts' atoms were a mean 56% off those measured for the same bonds at surfaces, at interfaces and in films, mostly too large at charged defects and too small at neutral ones, and its shifts of guests were 89% off. That of Si–H in silicon had the wrong sign, and no metal's line was checked. For Be 1s, r²SCAN's initial-state shifts are rough, and so are its screening parts. The whole shifts aren't affected."], "members": [{"member": "Al_Ga–Be_Ga(-1)", "note": "The Be has 4 O at 1.64 to 1.84 Å. The site of Ga that holds Al is of kind 2 of 2, which has 6 O at 1.94 to 2.07 Å in the perfect crystal. The site of Ga that holds Be is of kind 1 of 2, which has 4 O at 1.84 to 1.87 Å in the perfect crystal.", "r²SCAN": 0.03, "HSE06": 0.03, "PBEsol": 0.03}, {"member": "Be_Ga–C_O(+1)", "note": "The Be has 2 O at 1.52 to 1.55 Å and 1 C at 1.68 Å. The empty site of O is of kind 2 of 3, which has 3 Ga at 1.84 to 1.94 Å in the perfect crystal. The site of Ga that holds Be is of kind 1 of 2, which has 4 O at 1.84 to 1.87 Å in the perfect crystal.", "r²SCAN": -0.12, "HSE06": -0.1, "PBEsol": -0.08}, {"member": "Be_Ga–C_O(+3)", "note": "The Be has 4 O at 1.56 to 1.82 Å and 2 Ga at 2.53 Å. The empty site of Ga is of kind 2 of 2, which has 6 O at 1.94 to 2.07 Å in the perfect crystal. The empty site of O is of kind 1 of 3, which has 4 Ga at 1.87 to 2.07 Å in the perfect crystal.", "r²SCAN": 2.15, "HSE06": 2.18, "PBEsol": 2.06}, {"member": "Be_Ga–Ca_Ga(0)", "note": "The Be has 4 O at 1.57 to 1.72 Å. The site of Ga that holds Be is of kind 1 of 2, which has 4 O at 1.84 to 1.87 Å in the perfect crystal. The site of Ga that holds Ca is of kind 2 of 2, which has 6 O at 1.94 to 2.08 Å in the perfect crystal.", "r²SCAN": 0.95, "HSE06": 0.98, "PBEsol": 0.87}, {"member": "Be_Ga–Cl_O(+2)", "note": "The Be has 3 O at 1.57 to 1.62 Å and 1 Cl at 2.31 Å. The site of O that holds Cl is of kind 3 of 3, which has 3 Ga at 1.84 to 1.94 Å in the perfect crystal. The site of Ga that holds Be is of kind 1 of 2, which has 4 O at 1.84 to 1.87 Å in the perfect crystal. In the search for starts, another spin was too close to this closed shell to tell which is lower.", "r²SCAN": 1.26, "HSE06": 1.29, "PBEsol": 1.2}, {"member": "Be_Ga–Cl_O(0)", "note": "The Be has 3 O at 1.59 to 1.63 Å and 1 Cl at 2.21 Å. The site of Ga that holds Be is of kind 1 of 2, which has 4 O at 1.84 to 1.87 Å in the perfect crystal. The site of O that holds Cl is of kind 3 of 3, which has 3 Ga at 1.84 to 1.94 Å in the perfect crystal.", "r²SCAN": 0.56, "HSE06": 0.57, "PBEsol": 0.52}, {"member": "Be_Ga–F_O(0)", "note": "The Be has 3 O at 1.57 to 1.61 Å. The site of Ga that holds Be is of kind 1 of 2, which has 4 O at 1.84 to 1.87 Å in the perfect crystal. The site of O that holds F is of kind 3 of 3, which has 3 Ga at 1.84 to 1.94 Å in the perfect crystal.", "r²SCAN": 0.69, "HSE06": 0.72, "PBEsol": 0.67}, {"member": "Be_Ga–Ge_Ga(0)", "note": "The Be has 4 O at 1.64 to 1.78 Å. The site of Ga that holds Be is of kind 1 of 2, which has 4 O at 1.84 to 1.87 Å in the perfect crystal. The site of Ga that holds Ge is of kind 1 of 2, which has 4 O at 1.84 to 1.87 Å in the perfect crystal.", "r²SCAN": 0.57, "HSE06": 0.58, "PBEsol": 0.55}, {"member": "Be_Ga–H_i(0)", "note": "The Be has 4 O at 1.60 to 1.94 Å. The site of Ga that holds Be is of kind 1 of 2, which has 4 O at 1.84 to 1.87 Å in the perfect crystal.", "r²SCAN": 0.62, "HSE06": 0.63, "PBEsol": 0.58}, {"member": "Be_Ga–Hf_Ga(0)", "note": "The Be has 4 O at 1.63 to 1.74 Å. The site of Ga that holds Hf is of kind 2 of 2, which has 6 O at 1.94 to 2.08 Å in the perfect crystal. The site of Ga that holds Be is of kind 1 of 2, which has 4 O at 1.84 to 1.87 Å in the perfect crystal.", "r²SCAN": 0.48, "HSE06": 0.47, "PBEsol": 0.47}, {"member": "Be_Ga–In_Ga(-1)", "note": "The Be has 4 O at 1.65 to 1.80 Å. The site of Ga that holds Be is of kind 1 of 2, which has 4 O at 1.84 to 1.87 Å in the perfect crystal. The site of Ga that holds In is of kind 2 of 2, which has 6 O at 1.94 to 2.07 Å in the perfect crystal.", "r²SCAN": -0.07, "HSE06": -0.07, "PBEsol": -0.06}, {"member": "Be_Ga–Li_i(0)", "note": "The Be has 3 O at 1.55 to 1.59 Å and 1 Li at 2.27 Å. The site of Ga that holds Be is of kind 1 of 2, which has 4 O at 1.84 to 1.87 Å in the perfect crystal.", "r²SCAN": 0.49, "HSE06": 0.52, "PBEsol": 0.46}, {"member": "Be_Ga–S_O(+1)", "note": "The Be has 3 O at 1.60 to 1.65 Å and 1 S at 2.14 Å. The site of Ga that holds Be is of kind 1 of 2, which has 4 O at 1.84 to 1.87 Å in the perfect crystal. The site of O that holds S is of kind 3 of 3, which has 3 Ga at 1.84 to 1.94 Å in the perfect crystal.", "r²SCAN": 0.46, "HSE06": 0.48, "PBEsol": 0.45}, {"member": "Be_Ga–S_O(+3)", "note": "The Be has 3 O at 1.58 to 1.65 Å and 1 S at 2.12 Å. The empty site of O is of kind 1 of 3, which has 4 Ga at 1.87 to 2.07 Å in the perfect crystal. The site of Ga that holds Be is of kind 2 of 2, which has 6 O at 1.94 to 2.07 Å in the perfect crystal.", "r²SCAN": 1.69, "HSE06": 1.74, "PBEsol": 1.61}, {"member": "Be_Ga–S_O(-1)", "note": "The Be has 3 O at 1.62 to 1.68 Å and 1 S at 2.13 Å. The site of Ga that holds Be is of kind 1 of 2, which has 4 O at 1.84 to 1.87 Å in the perfect crystal. The site of O that holds S is of kind 3 of 3, which has 3 Ga at 1.84 to 1.94 Å in the perfect crystal.", "r²SCAN": -0.23, "HSE06": -0.24, "PBEsol": -0.22}, {"member": "Be_Ga–Si_Ga(0)", "note": "The Be has 4 O at 1.65 to 1.78 Å. The site of Ga that holds Be is of kind 1 of 2, which has 4 O at 1.84 to 1.87 Å in the perfect crystal. The site of Ga that holds Si is of kind 1 of 2, which has 4 O at 1.84 to 1.87 Å in the perfect crystal.", "r²SCAN": 0.68, "HSE06": 0.7, "PBEsol": 0.67}, {"member": "Be_Ga–Sn_Ga(0)", "note": "The Be has 4 O at 1.62 to 1.91 Å. The site of Ga that holds Be is of kind 1 of 2, which has 4 O at 1.84 to 1.87 Å in the perfect crystal. The site of Ga that holds Sn is of kind 2 of 2, which has 6 O at 1.94 to 2.08 Å in the perfect crystal.", "r²SCAN": 0.33, "HSE06": 0.33, "PBEsol": 0.32}, {"member": "Be_Ga–Ti_Ga(0)", "note": "The Be has 4 O at 1.61 to 1.87 Å. The site of Ga that holds Be is of kind 1 of 2, which has 4 O at 1.84 to 1.87 Å in the perfect crystal. The site of Ga that holds Ti is of kind 2 of 2, which has 6 O at 1.94 to 2.08 Å in the perfect crystal.", "r²SCAN": 0.6, "HSE06": 0.61, "PBEsol": 0.58}, {"member": "Be_Ga–Zr_Ga(0)", "note": "The Be has 4 O at 1.62 to 1.74 Å. The site of Ga that holds Be is of kind 1 of 2, which has 4 O at 1.84 to 1.87 Å in the perfect crystal. The site of Ga that holds Zr is of kind 2 of 2, which has 6 O at 1.94 to 2.08 Å in the perfect crystal.", "r²SCAN": 0.51, "HSE06": 0.5, "PBEsol": 0.5}, {"member": "Be_Ga–v_O(+1)", "note": "The Be has 3 O at 1.56 to 1.58 Å. The empty site of O is of kind 3 of 3, which has 3 Ga at 1.84 to 1.94 Å in the perfect crystal. The site of Ga that holds Be is of kind 1 of 2, which has 4 O at 1.84 to 1.87 Å in the perfect crystal.", "r²SCAN": 0.81, "HSE06": 0.85, "PBEsol": 0.8}, {"member": "Be_Ga–v_O(-1)", "note": "The Be has 3 O at 1.58 to 1.61 Å. The empty site of O is of kind 2 of 3, which has 3 Ga at 1.84 to 1.94 Å in the perfect crystal. The site of Ga that holds Be is of kind 2 of 2, which has 6 O at 1.94 to 2.07 Å in the perfect crystal.", "r²SCAN": 0.61, "HSE06": 0.65, "PBEsol": 0.58}], "agreement": {"margin": 0.1, "all methods": {"on_each_member's_sign": {"agree": 18, "disagree": 0, "too_close_to_tell": 3}, "on_each_pair's_order": {"agree": 172, "disagree": 0, "too_close_to_tell": 38}}, "HSE06 against r²SCAN": {"on_each_member's_sign": {"agree": 18, "disagree": 0, "too_close_to_tell": 3}, "on_each_pair's_order": {"agree": 174, "disagree": 0, "too_close_to_tell": 36}, "mean_difference": 0.0167, "mean_absolute_difference_as_percent_of_the_mean_size": 2.9, "mean_absolute_difference_in_changes_between_members_as_percent_of_their_mean_size": 3.4}, "PBEsol against r²SCAN": {"on_each_member's_sign": {"agree": 18, "disagree": 0, "too_close_to_tell": 3}, "on_each_pair's_order": {"agree": 173, "disagree": 0, "too_close_to_tell": 37}, "mean_difference": -0.0243, "mean_absolute_difference_as_percent_of_the_mean_size": 4.5, "mean_absolute_difference_in_changes_between_members_as_percent_of_their_mean_size": 6.0}}}]}